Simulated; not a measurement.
{"series": "Ta clusters on bare NiAl(110)", "what_changes": "the number of atoms", "about": "These values are gathered from the members' own records, and the series may have further members that aren't given here. A pair of members is compared in the methods that have both. The methods disagree on it if two put it in opposite orders, each by more than any stated margin, and it's otherwise too close to tell if one is within that margin. Signs are counted likewise. A percentage is null where the mean size is within the margin. Agreement between methods doesn't show that they're right.", "quantities": [{"quantity": "binding of the last atom, against a lone adatom, in eV", "methods_and_checks": ["Slab DFT in our DFT code, on the lowest flat and heaped clusters that a search with learned potentials and DFT found. Each semilocal method relaxed those, and any hybrid's or VASP's values are single points. A positive binding is a gain. One that breaks or much stretches a bond of the slab counts as reacted, and is used only where no other was found, or where most clusters react. A cluster is heaped if an atom sits on top of others, or stands over 1.2 Å above one and clearly further from the slab, so an upright one counts. Any other is called flat, and can be tilted, puckered or even three-dimensional. Either may be a saddle. This method missed our own marks against measurements. In r²SCAN+rVV10, dimers' binding on metals had a median error of 47% (0.09 eV; always guessing the measured median gives 34%), too strong in 6 of 14, with the right sign in 10 of 11 changes over 0.1 eV. Lone atoms' binding, nearly all on metals, had a median error of 26% (0.53 eV; always guessing the measured median gives 15%), too strong in 21 of 26, with the right sign in 48 of 62 changes over 0.1 eV. Whether the flat cluster of six is the lower gave the observed wetting in 50 of 59 pairs, and wrongly said 'wets' in 9 and 'does not wet' in 0, while guessing that metals alone are wetted gets 50. No nitride, silica or passivated face was among these. The search can miss a form's lowest cluster, and the slab, its mesh or a sheet's cell can be too small. A search of twice the effort from another seed, on 25 random pairs whose surface mostly stays intact, ended over 0.1 eV lower for 8 of 129 structures and as much higher for 1 (by at most 1.2 eV, or 11% of that one's binding against free atoms). It found 6 forms that the first hadn't, and missed 3. With a denser mesh (and a metal one layer thicker) or a wider sheet, the binding per atom of 12 clusters of four against free atoms moved by at most 0.09 eV (2%). Heaped less flat moved by at most 0.11 eV (10% of its mean size), but for one case whose new search missed the lowest heap, by 2.0 eV."], "members": [{"member": "2 atoms", "r²SCAN+rVV10": 0.79, "RPBE": 1.07}, {"member": "3 atoms", "r²SCAN+rVV10": 2.1, "RPBE": 2.11}, {"member": "4 atoms", "r²SCAN+rVV10": 1.89, "RPBE": 1.93}], "agreement": {"margin": 0.05, "RPBE against r²SCAN+rVV10": {"on_each_member's_sign": {"agree": 3, "disagree": 0}, "on_each_pair's_order": {"agree": 3, "disagree": 0}, "mean_difference": 0.11, "mean_absolute_difference_as_percent_of_the_mean_size": 6.9, "mean_absolute_difference_in_changes_between_members_as_percent_of_their_mean_size": 20.6}}}, {"quantity": "energy per atom over the bulk metal, in eV", "methods_and_checks": ["Slab DFT in our DFT code, on the lowest flat and heaped clusters that a search with learned potentials and DFT found. Each semilocal method relaxed those, and any hybrid's or VASP's values are single points. A positive binding is a gain. One that breaks or much stretches a bond of the slab counts as reacted, and is used only where no other was found, or where most clusters react. A cluster is heaped if an atom sits on top of others, or stands over 1.2 Å above one and clearly further from the slab, so an upright one counts. Any other is called flat, and can be tilted, puckered or even three-dimensional. Either may be a saddle. This method missed our own marks against measurements. In r²SCAN+rVV10, dimers' binding on metals had a median error of 47% (0.09 eV; always guessing the measured median gives 34%), too strong in 6 of 14, with the right sign in 10 of 11 changes over 0.1 eV. Lone atoms' binding, nearly all on metals, had a median error of 26% (0.53 eV; always guessing the measured median gives 15%), too strong in 21 of 26, with the right sign in 48 of 62 changes over 0.1 eV. Whether the flat cluster of six is the lower gave the observed wetting in 50 of 59 pairs, and wrongly said 'wets' in 9 and 'does not wet' in 0, while guessing that metals alone are wetted gets 50. No nitride, silica or passivated face was among these. The search can miss a form's lowest cluster, and the slab, its mesh or a sheet's cell can be too small. A search of twice the effort from another seed, on 25 random pairs whose surface mostly stays intact, ended over 0.1 eV lower for 8 of 129 structures and as much higher for 1 (by at most 1.2 eV, or 11% of that one's binding against free atoms). It found 6 forms that the first hadn't, and missed 3. With a denser mesh (and a metal one layer thicker) or a wider sheet, the binding per atom of 12 clusters of four against free atoms moved by at most 0.09 eV (2%). Heaped less flat moved by at most 0.11 eV (10% of its mean size), but for one case whose new search missed the lowest heap, by 2.0 eV."], "members": [{"member": "2 atoms", "r²SCAN+rVV10": 2.61, "RPBE": 2.4}, {"member": "3 atoms", "r²SCAN+rVV10": 2.04, "RPBE": 1.88}, {"member": "4 atoms", "r²SCAN+rVV10": 1.81, "RPBE": 1.66}], "agreement": {"margin": 0.04, "RPBE against r²SCAN+rVV10": {"on_each_member's_sign": {"agree": 3, "disagree": 0}, "on_each_pair's_order": {"agree": 3, "disagree": 0}, "mean_difference": -0.173, "mean_absolute_difference_as_percent_of_the_mean_size": 8.0, "mean_absolute_difference_in_changes_between_members_as_percent_of_their_mean_size": 7.5}}}]}